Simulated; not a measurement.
{"formula": "Ba4Ir3TaO12", "space_group": "R-3m", "property": "orbital make-up of the electronic states", "method": {"name": "r²SCAN, with Löwdin's projections of the states", "program": "our DFT code", "known_error": "In our tests on 61 crystals, our DFT code and VASP agreed within 0.05 eV on a centre and 1 point on a share nine times in ten, but another choice of orbitals often changes a share by 10 to 60% of itself, and typically moves a centre by 0.1 eV, or by 0.3 for an early metal's d and 0.7 for a metal's p."}, "notes": ["Our DFT code projects the states on free atoms' orbitals, made orthogonal by Löwdin's method, and our own script averages over energy, so counts and shares are approximate.", "A shell's centre is the mean energy of the middle 80% of its filled states, over all its element's atoms, and its marks are the means around their 10% and 90% points. Its count includes its share of the bonds, so a formally empty shell has one too.", "What a shell has below the lowest energy that is counted, as in the 2s bands of N, O and F, is left out, so its count can be short.", "Energies are from the valence-band top, and states are counted down to −12 eV, or −17 for Ba 5p. A shell may have gaps between its marks, so its centre is a mean and needn't be a level. Weight in a distant band can pull a mark far out, and the centre too.", "The shares of the highest filled and the lowest empty state are means over any states that are degenerate with them. Those within 0.3 eV can differ, since a flatter band nearby can outweigh that state.", "The rest of the states lies in shells that aren't named, such as most elements' outer s, or in no orbital, as between the atoms. Most metals' empty p shells aren't projected on, so their neighbours' counts and shares take in part of that weight.", "The empty d shell of Ba is projected on for the shares, and not for the counts.", "The d shell of Ba is wide enough to take in part of the neighbours' states, so its weight in the filled states can be too high.", "These states are calculated without spin–orbit coupling, which would split Ba 5p, Ir 5d and Ta 5d."], "caution": "The crystal's structure or ground state is in some doubt; see the notes after the results.", "values": {"filled_shells": {"Ba 5p": {"electrons_per_atom": 5.9, "centre_eV": -12.3, "lower_mark_eV": -12.6, "upper_mark_eV": -11.0}, "Ir 5d": {"electrons_per_atom": 6.8, "centre_eV": -3.76, "lower_mark_eV": -7.1, "upper_mark_eV": -0.5}, "Ta 5d": {"electrons_per_atom": 2.4, "centre_eV": -5.33, "lower_mark_eV": -7.2, "upper_mark_eV": -2.4}, "O 2p": {"electrons_per_atom": 5.0, "centre_eV": -4.18, "lower_mark_eV": -6.7, "upper_mark_eV": -1.7}}, "shares_within_0.3_eV_of_the_valence_band_top_percent": {"Ir 5d": 50, "O 2p": 46, "Ba 5d": 2, "the rest": 2}, "shares_within_0.3_eV_of_the_conduction_band_bottom_percent": {"Ir 5d": 73, "O 2p": 20, "Ta 5d": 5, "Ba 5d": 1, "the rest": 2}, "shares_of_the_highest_filled_state_percent": {"Ir 5d": 50, "O 2p": 48, "Ba 5d": 1, "the rest": 1}, "shares_of_the_lowest_empty_state_percent": {"Ir 5d": 70, "O 2p": 17, "Ta 5d": 10, "the rest": 3}}, "structure": {"cell": {"a": 5.784, "c": 28.613}, "sites": [["Ba", "6c", 0, 0, 0.2145], ["Ba", "6c", 0, 0, 0.3706], ["Ir", "3a", 0, 0, 0], ["Ir", "6c", 0, 0, 0.0877], ["Ta", "3b", 0, 0, 0.5], ["O", "18h", 0.1598, 0.8402, 0.9563], ["O", "18h", 0.1632, 0.8368, 0.5394]], "relaxed_in": "r²SCAN", "starting_structure": "a guess, made by putting other elements into another crystal's structure, and relaxing or resizing it with learned potentials"}, "ground_state": {"method": "r²SCAN", "program": "our DFT code", "energy_above_hull_meV_per_atom": 0, "magnetic_order": "none"}, "notes_on_the_results": {"notes": ["The highest energy at which Ba 5p holds most of the states is −11.99 eV, and the next band begins 3.80 eV above that.", "The remaining notes are on the crystal's structure and ground state.", "In r²SCAN, a gap as narrow as this crystal's is often half the real one, or less."]}, "run_times": {"this_property": ["Our DFT code, r²SCAN single point with density of states, 2 runs (20 atoms, 6×6×6 k-mesh, 11×11×11 k-mesh for the density of states): 28 to 33 s each on 16 vCPUs (AMD EPYC).", "Of these, the runs added for the analysis of the shells (methods run: r²SCAN) used 7.5 vCPU-minutes.", "Of these, the runs added for the analysis of the band edges (methods run: r²SCAN) used 8.8 vCPU-minutes.", "A calculation may also rest on runs that weren't added for it."]}}